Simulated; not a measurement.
{"series": "Adsorption of Hf(NMe2)4 on hydroxylated HfO₂, beyond DFT", "what_changes": "its form and face", "about": "These values are gathered from the members' own records, and the series may have further members that aren't given here. A pair of members is compared in the methods that have both. The methods disagree on it if two put it in opposite orders, each by more than any stated margin, and it's otherwise too close to tell if one is within that margin. Signs are counted likewise. A percentage is null where the mean size is within the margin. Agreement between methods doesn't show that they're right.", "quantities": [{"quantity": "adsorption energy, in eV", "methods_and_checks": ["Plane-wave PAW DFT, with one adsorbate in a periodic slab's cell. A learned potential proposed the poses, r²SCAN+rVV10 relaxed the best, and the other functionals took its lowest structure, which they relaxed again on metals and left as it was elsewhere, so another form may be lower in them. Each value is for the lowest structure found in which the adsorbate stays whole, counted from the clean slab and the free adsorbate, and is negative for binding. A member that reacted in every start, or in effect in its lowest structure, is missing. Reactions weren't searched for and no barrier was calculated, so a member with no remark on a lower product may be only metastable too. Members can also differ in their cell, as each one's coverage shows, and unlike surfaces in their slab's thickness and in how fully they're ended. The methods beyond DFT are single points on r²SCAN+rVV10's structures. The RPA takes the whole slab and PBEsol's orbitals, and rSE adds renormalised single excitations. A CCSD(T)-corrected value is RPA+rSE's on the slab, or failing that r²SCAN+rVV10's, plus CCSD(T)'s difference from it on a capped cluster."], "members": [{"member": "hydroxylated monoclinic HfO₂(-111), with 2.3 terminal OH and 2.3 bridging OH per nm²", "note": "0.8 per nm²; Hf bonded to the surface's O at 2.14 Å, hydrogen-bonded; the search also met a lower product of a reaction, at -4.08 eV in r²SCAN+rVV10; in r²SCAN+rVV10 its class is unchecked against measurements; in RPA+rSE its class is unchecked against measurements", "RPA+rSE": -3.32, "RPA": -2.73, "r²SCAN+rVV10": -3.12, "rev-vdW-DF2": -2.4, "RPBE-D3": -2.38, "HSE06-D3": -3.15, "ωB97M-V": -3.34}, {"member": "hydroxylated monoclinic HfO₂(001), with 7.6 bridging OH per nm²", "note": "0.9 per nm²; Hf bonded to the surface's O at 2.17 Å; the search also met a lower product of a reaction, at -2.95 eV in r²SCAN+rVV10; in r²SCAN+rVV10 its class is unchecked against measurements; in RPA+rSE its class is unchecked against measurements", "RPA+rSE": -2.72, "RPA": -2.12, "r²SCAN+rVV10": -2.41, "rev-vdW-DF2": -1.74, "RPBE-D3": -1.65, "HSE06-D3": -2.5, "ωB97M-V": -2.74}, {"member": "amorphous HfO₂ with 6.7 OH per nm²", "note": "0.8 per nm²; Hf bonded to the surface's O at 2.13 Å, hydrogen-bonded, with 1 Hf–O bond of the slab opened; the search also met a lower product of a reaction, at -3.05 eV in r²SCAN+rVV10; in r²SCAN+rVV10 its class is unchecked against measurements; in RPA+rSE its class is unchecked against measurements", "RPA+rSE": -2.27, "RPA": -1.88, "r²SCAN+rVV10": -2.19, "rev-vdW-DF2": -1.83, "RPBE-D3": -1.83, "HSE06-D3": -2.18, "ωB97M-V": -2.24}], "agreement": {"margin": 0.05, "all methods": {"on_each_member's_sign": {"agree": 3, "disagree": 0}, "on_each_pair's_order": {"agree": 2, "disagree": 1}}, "RPA against RPA+rSE": {"on_each_member's_sign": {"agree": 3, "disagree": 0}, "on_each_pair's_order": {"agree": 3, "disagree": 0}, "mean_difference": 0.527, "mean_absolute_difference_as_percent_of_the_mean_size": 19.0, "mean_absolute_difference_in_changes_between_members_as_percent_of_their_mean_size": 20.0}, "r²SCAN+rVV10 against RPA+rSE": {"on_each_member's_sign": {"agree": 3, "disagree": 0}, "on_each_pair's_order": {"agree": 3, "disagree": 0}, "mean_difference": 0.197, "mean_absolute_difference_as_percent_of_the_mean_size": 7.1, "mean_absolute_difference_in_changes_between_members_as_percent_of_their_mean_size": 21.9}, "rev-vdW-DF2 against RPA+rSE": {"on_each_member's_sign": {"agree": 3, "disagree": 0}, "on_each_pair's_order": {"agree": 2, "disagree": 1}, "mean_difference": 0.78, "mean_absolute_difference_as_percent_of_the_mean_size": 28.2, "mean_absolute_difference_in_changes_between_members_as_percent_of_their_mean_size": 51.4}, "RPBE-D3 against RPA+rSE": {"on_each_member's_sign": {"agree": 3, "disagree": 0}, "on_each_pair's_order": {"agree": 2, "disagree": 1}, "mean_difference": 0.817, "mean_absolute_difference_as_percent_of_the_mean_size": 29.5, "mean_absolute_difference_in_changes_between_members_as_percent_of_their_mean_size": 60.0}, "HSE06-D3 against RPA+rSE": {"on_each_member's_sign": {"agree": 3, "disagree": 0}, "on_each_pair's_order": {"agree": 3, "disagree": 0}, "mean_difference": 0.16, "mean_absolute_difference_as_percent_of_the_mean_size": 5.8, "mean_absolute_difference_in_changes_between_members_as_percent_of_their_mean_size": 12.4}, "ωB97M-V against RPA+rSE": {"on_each_member's_sign": {"agree": 3, "disagree": 0}, "on_each_pair's_order": {"agree": 3, "disagree": 0}, "mean_difference": -0.00333, "mean_absolute_difference_as_percent_of_the_mean_size": 0.8, "mean_absolute_difference_in_changes_between_members_as_percent_of_their_mean_size": 4.8}}}]}